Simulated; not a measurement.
{"series": "Wet etching by ClO⁻, as an oxidant, with 3 further water molecules: M(OH) with three M′H₃ groups, one of which leaves", "what_changes": "the elements M and M′", "about": "These values are gathered from the members' own records, and the series may have further members that aren't given here. A pair of members is compared in the methods that have both. The methods disagree on it if two put it in opposite orders, each by more than any stated margin, and it's otherwise too close to tell if one is within that margin. Signs are counted likewise. A percentage is null where the mean size is within the margin. Agreement between methods doesn't show that they're right.", "quantities": [{"quantity": "the free-energy barrier at 25 °C, in kJ/mol, as the largest rise from the separate reactants, their complex or an intermediate", "methods_and_checks": ["Each cluster is a free molecule, whose name gives the bond that breaks after a dash, or as atoms 1 and 2 of its SMILES, and one step's rate isn't a film's etch rate. The functionals' values are def2-TZVPD single points by PySCF 2.15.1, in SMD water unless another continuum is named, on B3LYP-D4's structures, which a learned potential proposed, and with B3LYP-D4's vibrations. Any CCSD(T) is Psi4 1.11's DLPNO, with MP2's correction to the basis limit and ωB97M-V's solvation. The separate reactants are the cluster alone, and the etchant with its waters, each at 1 mol/L but for water, which is pure. Every method's barrier is along the path whose top is the lowest found by ωB97M-V, though it may start from a minimum beside that path, and every method's highest free energy is on that same path, which needn't be the lowest by the other methods. These calculations missed their check against measurements. ωB97M-V's barriers are 13 kJ/mol (17%) off on average for molecules in water, and order 49 of 53 clearly different pairs rightly, but its differences are about as far off as the measured ones are large. Against films' etch rates it's 27 kJ/mol (30%) off for Si, Ge and their compounds, and 44 (54%) too low for metals' oxides. It orders only 24 of 35 clear pairs of films rightly, and wrongly makes nitride faster than silica in dilute HF, and Ge slower than Si in H₂O₂.", "The products' complex is the lowest oxidised form that was found, which may lie further steps beyond the last saddle.", "The search sought only the transfer of the oxidant's O, and not of its Cl, which may be much faster."], "members": [{"member": "Si(SiH₃)₂(OH)–SiH₃", "note": "Oxidation in several steps.", "ωB97M-V": 44.6, "PBE0-D3(BJ)": 40.5, "r²SCAN-D4": 35.6, "LC-ωPBE-D3(BJ)": 65.6, "ωB97M-V in C-PCM": 39.4}, {"member": "Ge(SiH₃)₂(OH)–SiH₃", "note": "Oxidation in several steps.", "ωB97M-V": 38.8, "PBE0-D3(BJ)": 39.1, "r²SCAN-D4": 33.9, "ωB97M-V in C-PCM": 33.0}, {"member": "Ge(GeH₃)₂(OH)–GeH₃", "note": "Oxidation in one step.", "ωB97M-V": 90.0, "PBE0-D3(BJ)": 81.4, "r²SCAN-D4": 60.6, "LC-ωPBE-D3(BJ)": 113.3, "ωB97M-V in C-PCM": 84.1}]}, {"quantity": "the path's highest free energy above the separate reactants at 25 °C, in kJ/mol", "methods_and_checks": ["Each cluster is a free molecule, whose name gives the bond that breaks after a dash, or as atoms 1 and 2 of its SMILES, and one step's rate isn't a film's etch rate. The functionals' values are def2-TZVPD single points by PySCF 2.15.1, in SMD water unless another continuum is named, on B3LYP-D4's structures, which a learned potential proposed, and with B3LYP-D4's vibrations. Any CCSD(T) is Psi4 1.11's DLPNO, with MP2's correction to the basis limit and ωB97M-V's solvation. The separate reactants are the cluster alone, and the etchant with its waters, each at 1 mol/L but for water, which is pure. Every method's barrier is along the path whose top is the lowest found by ωB97M-V, though it may start from a minimum beside that path, and every method's highest free energy is on that same path, which needn't be the lowest by the other methods. These calculations missed their check against measurements. ωB97M-V's barriers are 13 kJ/mol (17%) off on average for molecules in water, and order 49 of 53 clearly different pairs rightly, but its differences are about as far off as the measured ones are large. Against films' etch rates it's 27 kJ/mol (30%) off for Si, Ge and their compounds, and 44 (54%) too low for metals' oxides. It orders only 24 of 35 clear pairs of films rightly, and wrongly makes nitride faster than silica in dilute HF, and Ge slower than Si in H₂O₂.", "The products' complex is the lowest oxidised form that was found, which may lie further steps beyond the last saddle.", "The search sought only the transfer of the oxidant's O, and not of its Cl, which may be much faster."], "members": [{"member": "Si(SiH₃)₂(OH)–SiH₃", "ωB97M-V": 44.6, "PBE0-D3(BJ)": 40.5, "r²SCAN-D4": 35.6, "LC-ωPBE-D3(BJ)": 65.6, "ωB97M-V in C-PCM": 39.4}, {"member": "Ge(SiH₃)₂(OH)–SiH₃", "ωB97M-V": 38.8, "PBE0-D3(BJ)": 39.1, "r²SCAN-D4": 33.9, "ωB97M-V in C-PCM": 33.0}, {"member": "Ge(GeH₃)₂(OH)–GeH₃", "ωB97M-V": 90.0, "PBE0-D3(BJ)": 81.4, "r²SCAN-D4": 60.6, "LC-ωPBE-D3(BJ)": 113.3, "ωB97M-V in C-PCM": 84.1}]}]}